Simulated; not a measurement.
{"property": "nucleation of a metal on a surface: a small cluster, flat against heaped", "metal": "Ti", "atoms": 5, "substrate": "bare Si(100), with buckled dimers (p(2×2))", "series": ["Ti clusters on bare Si(100), with buckled dimers (p(2×2)), by the number of atoms", "Clusters of 5 atoms on bare Si(100), with buckled dimers (p(2×2)), by the metal", "Clusters of 5 Ti atoms, by the substrate"], "slab": "The slab was cut from the bulk crystal, with 7 atomic layers and an H-capped back. The lowest 2 layers and their H are held. Its cell has 72 atoms. The p(2×2) buckling stands in for the real face's closely related c(4×2).", "method": "Plane-wave PAW DFT, with a dipole correction, a 2×2 k-mesh shifted off Γ and 0.03 eV of Gaussian smearing, from which the energies are extrapolated to none. r²SCAN+rVV10 (cutoff 510 eV) chose the structures. PBEsol (510 eV) and rev-vdW-DF2 (510 eV) relaxed those again wherever they give a value, with no wider search. All are on r²SCAN+rVV10's lattice. In the DFT code each final energy had a search for lower electronic states with collinear spins, which doesn't try every magnetic order. There is no spin–orbit, zero-point or thermal term, and no vibrations were calculated. The free atom is in each method's lowest state, which needn't be the real atom's.", "search": "The learned potentials PET-MAD-S v1.6.0 and PET-OMat-S v1.0.0 (with D3) and a third one relaxed 470 random, grown and altered starts, and any that split or came within 4.3 Å of its periodic image was dropped. r²SCAN+rVV10 at 450 eV on a 1×1 k-mesh shifted off Γ began to relax 23 of their low structures, and went on with 7, of which 4 had the full settings. A potential also chose some of the relaxations' steps, but every structure here ends on DFT's own forces (at most 0.06 eV/Å, or 0.08 in the other relaxed methods).", "definitions": "A cluster is heaped if an atom sits on top of others, or stands over 1.2 Å above one and clearly further from the slab, so an upright one counts. Any other is called flat, and can be tilted, puckered or even three-dimensional. Either may be a saddle. One under which a bond of the slab has parted counts apart, as reacted. Reactions, alloying and defects weren't searched for. But for their difference, the energies are of the lower of flat and heaped, and a positive binding is a gain.", "known_errors": "This method missed our own marks against measurements. In r²SCAN+rVV10, dimers' binding on metals had a median error of 47% (0.09 eV; always guessing the measured median gives 34%), too strong in 6 of 14, with the right sign in 10 of 11 changes over 0.1 eV. Lone atoms' binding, nearly all on metals, had a median error of 26% (0.53 eV; always guessing the measured median gives 15%), too strong in 21 of 26, with the right sign in 48 of 62 changes over 0.1 eV. Whether the flat cluster of six is the lower gave the observed wetting in 50 of 59 pairs, and wrongly said 'wets' in 9 and 'does not wet' in 0, while guessing that metals alone are wetted gets 50. No nitride, silica or passivated face was among these. A search of twice the effort from another seed, on 25 random pairs of this sort, ended over 0.1 eV lower for 8 of 129 structures and as much higher for 1 (by at most 1.2 eV, or 11% of that one's binding against free atoms). It found 6 forms that the first hadn't, and missed 3. With a denser mesh (and a metal one layer thicker) or a wider sheet, the binding per atom of 12 clusters of four against free atoms moved by at most 0.09 eV (2%). Heaped less flat moved by at most 0.11 eV (10% of its mean size), but for one case whose new search missed the lowest heap, by 2.0 eV.", "doubts": ["Some of these results are doubtful; see the notes after them."], "note": "Its flat form's atoms differ in height by 1.9 Å, so that form isn't a level layer.", "energies_eV": {"heaped less flat, for the whole cluster (positive if flat is lower)": {"r²SCAN+rVV10": 0.87, "PBEsol": 0.93, "rev-vdW-DF2": 0.85}, "binding per atom, against lone adatoms": {"r²SCAN+rVV10": -0.15, "PBEsol": -0.13, "rev-vdW-DF2": -0.09}, "binding of the last atom, against a lone adatom": {"r²SCAN+rVV10": -0.27, "rev-vdW-DF2": -0.35}, "energy per atom over the bulk metal": {"r²SCAN+rVV10": -0.06, "PBEsol": -0.03, "rev-vdW-DF2": 0.06}, "binding per atom, against free atoms": {"r²SCAN+rVV10": 4.94, "PBEsol": 5.85, "rev-vdW-DF2": 5.32}, "binding against two clusters, of 3 and 2 atoms": {"r²SCAN+rVV10": 0.97, "PBEsol": 1.01, "rev-vdW-DF2": 1.15}}, "agreement_on_the_sign": {"heaped less flat, for the whole cluster (positive if flat is lower)": "all 3 methods agree", "binding per atom, against lone adatoms": "all 3 methods agree"}, "reacted_over_the_lowest_intact_in_r²SCAN+rVV10_eV": -0.64, "structures_in_r²SCAN+rVV10": {"surface_cell_ang": [[10.87, 0.0], [0.0, 10.87]], "flat": {"shape": "three-dimensional", "raised_atoms": 0, "distances_between_neighbours_ang": [2.7, 2.7, 2.75, 2.76, 2.8, 2.8, 2.94], "each_atom's_nearest_in_the_slab_ang": ["Si 2.56, Si 2.62, Si 2.66, Si 2.76, Si 2.78", "Si 2.54, Si 2.54, Si 2.57", "Si 2.56, Si 2.62, Si 2.66, Si 2.76, Si 2.78", "Si 2.42, Si 2.42, Si 2.60, Si 2.60, Si 2.67", "Si 2.50, Si 2.50, Si 2.63"], "heights_over_the_clean_slab's_highest_atom_but_H_ang": [-0.96, 0.88, -0.96, 0.63, 0.94], "largest_move_of_a_slab_atom_but_H_ang": 0.92, "atoms'_Hirshfeld_moments_muB": [0.5, 1.3, 0.5, 0.6, 0.9], "moment_of_the_cell_muB": 4.0, "highest_filled_and_lowest_empty_level_on_the_mesh_from_the_vacuum_eV": [-4.31, -4.07], "binding_within_the_cluster_lifted_off_and_frozen_eV": 7.62, "binding_of_that_frozen_cluster_to_the_slab_eV": 17.05, "distance_to_its_periodic_image_ang": 7.3, "atoms_from_its_middle_ang": ["Ti -0.43 -1.65 -1.07", "Ti 1.54 -1.54 0.77", "Ti 1.65 0.43 -1.06", "Ti -2.34 2.34 0.52", "Ti -0.41 0.41 0.84"], "nearest_slab_atoms_ang": ["Si -4.56 1.75 -0.25", "Si -1.75 4.56 -0.25", "Si 0.12 2.59 -0.27", "Si -2.59 -0.12 -0.27", "Si 3.82 -1.12 -0.27", "Si 1.12 -3.82 -0.27", "Si 0.60 -0.60 -3.16", "Si 2.07 -2.07 -1.69", "Si -0.90 0.90 -1.70", "Si -3.46 3.46 -1.63", "Si -2.24 -3.25 -2.79", "Si 3.25 2.24 -2.79", "Si -0.71 -4.65 -1.58", "Si 4.65 0.71 -1.58", "Si -0.90 -1.97 -4.31", "Si 1.97 0.89 -4.31", "Si -3.73 -1.85 -1.49", "Si 1.85 3.73 -1.49"]}, "heaped": {"shape": "three-dimensional", "raised_atoms": 1, "distances_between_neighbours_ang": [2.57, 2.68, 2.78, 2.81, 2.81, 2.96, 3.12, 3.35], "each_atom's_nearest_in_the_slab_ang": ["Si 2.52, Si 2.62, Si 2.85", "Si 2.52, Si 2.62, Si 2.64", "Si 2.64, Si 2.66, Si 2.68, Si 2.72, Si 2.80, Si 2.93", "Si 2.54, Si 2.59, Si 2.65", "Si 2.60, Si 2.70, Si 2.71, Si 2.75, Si 2.78, Si 2.88"], "heights_over_the_clean_slab's_highest_atom_but_H_ang": [0.84, 0.94, -0.87, 0.86, -1.13], "largest_move_of_a_slab_atom_but_H_ang": 0.87, "bader_charge_e": 4.24, "atoms'_Hirshfeld_moments_muB": [-1.4, 1.3, 0.8, 1.1, 0.5], "moment_of_the_cell_muB": 4.0, "highest_filled_and_lowest_empty_level_on_the_mesh_from_the_vacuum_eV": [-4.29, -4.0], "binding_within_the_cluster_lifted_off_and_frozen_eV": 8.29, "binding_of_that_frozen_cluster_to_the_slab_eV": 15.52, "distance_to_its_periodic_image_ang": 7.0, "atoms_from_its_middle_ang": ["Ti -1.26 -2.35 0.71", "Ti -0.59 1.52 0.81", "Ti 1.53 1.78 -1.00", "Ti 1.15 -0.37 0.73", "Ti -0.83 -0.58 -1.26"], "nearest_slab_atoms_ang": ["Si -2.79 1.11 -0.35", "Si 1.03 -2.68 -0.31", "Si 1.82 -0.76 -1.74", "Si 0.38 0.75 -3.14", "Si -0.11 3.89 -0.20", "Si -0.92 -3.43 -1.66", "Si -1.03 2.15 -1.71", "Si 3.57 0.14 -0.24", "Si -2.39 -2.02 -2.94", "Si -1.78 -5.04 -0.08", "Si 3.11 3.44 -2.82", "Si -3.84 -0.66 -1.57", "Si 4.51 1.93 -1.55", "Si -1.03 -0.67 -4.37", "Si 1.67 4.87 -1.52", "Si 1.81 2.13 -4.35"]}, "reacted": {"shape": "planar", "distances_between_neighbours_ang": [2.66, 2.66, 2.96, 2.96, 3.23], "each_atom's_nearest_in_the_slab_ang": ["Si 2.67, Si 2.67, Si 2.73, Si 2.76, Si 2.78, Si 2.78", "Si 2.48, Si 2.56, Si 2.62, Si 2.64, Si 2.67, Si 2.69", "Si 2.48, Si 2.56, Si 2.62, Si 2.64, Si 2.67, Si 2.69", "Si 2.49, Si 2.50, Si 2.62, Si 2.67, Si 2.69, Si 2.69", "Si 2.49, Si 2.50, Si 2.62, Si 2.67, Si 2.69, Si 2.69"], "heights_over_the_clean_slab's_highest_atom_but_H_ang": [0.44, -1.67, -1.67, 0.5, 0.5], "slab_bonds_parted": {"Si–Si": 5}, "largest_move_of_a_slab_atom_but_H_ang": 1.79, "atoms'_Hirshfeld_moments_muB": [-0.3, 0.1, 0.1, 0.8, 0.8], "moment_of_the_cell_muB": 2.0, "highest_filled_and_lowest_empty_level_on_the_mesh_from_the_vacuum_eV": [-4.47, -4.2], "distance_to_its_periodic_image_ang": 7.7, "atoms_from_its_middle_ang": ["Ti -0.04 0.04 0.82", "Ti -1.11 -1.17 -1.29", "Ti 1.17 1.11 -1.29", "Ti -2.58 -2.55 0.88", "Ti 2.55 2.58 0.88"], "nearest_slab_atoms_ang": ["Si -0.48 0.48 -3.02", "Si 4.91 3.16 0.30", "Si -3.16 -4.91 0.30", "Si -4.95 -3.09 0.29", "Si 3.09 4.95 0.29", "Si 2.69 2.71 -2.59", "Si -2.71 -2.69 -2.59", "Si 1.46 -1.46 -0.89", "Si 0.02 -2.72 0.53", "Si 2.72 -0.02 0.53", "Si -1.46 1.46 -1.06", "Si -0.09 2.69 0.47", "Si -2.69 0.09 0.47", "Si -3.92 -1.29 -1.07", "Si 1.29 3.92 -1.07", "Si 3.95 1.34 -1.06", "Si -1.34 -3.95 -1.06", "Si -1.46 -1.35 -4.04", "Si 1.35 1.46 -4.04"]}}, "lone_adatom": {"binding_against_the_free_atom_eV": {"r²SCAN+rVV10": 5.09, "PBEsol": 5.98, "rev-vdW-DF2": 5.41}, "in_r²SCAN+rVV10": {"each_atom's_nearest_in_the_slab_ang": ["Si 2.40, Si 2.40, Si 2.42, Si 2.42, Si 2.65, Si 2.65"], "heights_over_the_clean_slab's_highest_atom_but_H_ang": [0.37], "largest_move_of_a_slab_atom_but_H_ang": 0.65, "bader_charge_e": 1.27, "atoms'_Hirshfeld_moments_muB": [0.0], "moment_of_the_cell_muB": 0.0, "highest_filled_and_lowest_empty_level_on_the_mesh_from_the_vacuum_eV": [-5.08, -4.49]}}, "free_atom's_unpaired_electrons": {"r²SCAN+rVV10": 4.0, "PBEsol": 4.0, "rev-vdW-DF2": 3.5, "HSE06+D3(BJ)": 2.0}, "bulk_metal_cohesive_energy_eV": {"r²SCAN+rVV10": 4.88, "PBEsol": 5.82, "rev-vdW-DF2": 5.38}, "clean_slab_in_r²SCAN+rVV10": {"band_edges_from_the_vacuum_on_a_2x2_mesh_through_Gamma_eV": [-5.36, -4.98]}, "other_runs": "Those of the lone adatom, the clean slab and the other references are in this pair's record of two atoms, and each smaller cluster's in its own.", "notes_on_the_results": {"doubts": ["Under the flat cluster of 4, a slab atom over 4.5 Å away moved by 0.9 Å, so its energy may include a change of the surface itself.", "An atom of the flat cluster of 4 lies 1.2 Å below the slab's highest atom but H, and so in the surface or a hollow of it.", "Under the heaped cluster of 4, a slab atom over 4.5 Å away moved by 0.4 Å, so its energy may include a change of the surface itself.", "An atom of the heaped cluster of 4 lies 1.3 Å below the slab's highest atom but H, and so in the surface or a hollow of it.", "An atom of the flat cluster lies 1.0 Å below the slab's highest atom but H, and so in the surface or a hollow of it.", "An atom of the heaped cluster lies 1.1 Å below the slab's highest atom but H, and so in the surface or a hollow of it.", "The lone adatom is only metastable. A separate search found one that stretches or opens a bond of the surface, and is more strongly bound by 0.25 eV in PBEsol (4% of its binding) and 0.10 eV in rev-vdW-DF2 (2% of its binding).", "With 5 Ti a learned potential gave a lower structure that came too near its periodic image, such as an endless chain, so a larger cell may hold a lower and longer shape.", "With 2, 3 and 5 Ti a reacted structure lies lower in r²SCAN+rVV10, so the intact ones that the energies use are only metastable.", "The program questioned the state or energy of the lone adatom in HSE06+D3(BJ) (dispersion_reference_change), the flat cluster of 4 in HSE06+D3(BJ) (dispersion_reference_change), the heaped cluster of 4 in HSE06+D3(BJ) (dispersion_reference_change) and the clean slab in HSE06+D3(BJ) (dispersion_reference_change)."]}, "run_times": ["relaxations with a learned potential, and not DFT, 5 runs (77 atoms): 1 to 20 s each on one shared H100.", "search for a cluster's structures on the learned potential PET-MAD-S v1.6.0 (77 atoms): 523 s on 8 vCPUs (Intel Xeon).", "search for a cluster's structures on the learned potential PET-OMat-S v1.0.0 (77 atoms): 413 s on 8 vCPUs (AMD EPYC).", "r²SCAN+rVV10 points of a first look at a cluster, in the DFT code, 10 runs (77 atoms): 101 to 404 s each on 8 vCPUs (AMD EPYC, AMD EPYC 9755, Intel Xeon).", "r²SCAN+rVV10 points of a first look at a cluster (first steps chosen on PET-OMat-S v1.0.0, corrected to them), in the DFT code, 8 runs (77 atoms): 74 to 694 s each on 8 vCPUs (AMD EPYC, AMD EPYC 9755, Intel Xeon).", "r²SCAN+rVV10 points of a first look at a cluster (first steps chosen on PET-MAD-S v1.6.0, corrected to them), in the DFT code, 5 runs (77 atoms): 139 to 423 s each on 8 vCPUs (AMD EPYC, Intel Xeon).", "r²SCAN+rVV10 points that relax a cluster (first steps chosen on PET-OMat-S v1.0.0, corrected to them), in the DFT code, 3 runs (77 atoms): 65 to 569 s each on 8 vCPUs (AMD EPYC 9755, Intel Xeon).", "r²SCAN+rVV10 points that relax a cluster, in the DFT code, 2 runs (77 atoms): 238 to 859 s each on 8 vCPUs (Intel Xeon).", "r²SCAN+rVV10 points that relax a cluster (first steps chosen on PET-MAD-S v1.6.0, corrected to them), in the DFT code, 2 runs (77 atoms): 282 to 463 s each on 8 vCPUs (AMD EPYC 9755, Intel Xeon).", "r²SCAN+rVV10 points that relax a cluster, with the search for lower states, in the DFT code (77 atoms): 345 s on 16 vCPUs (AMD EPYC).", "r²SCAN+rVV10 points that relax a cluster, with the search for lower states (first steps chosen on PET-OMat-S v1.0.0, corrected to them), in the DFT code (77 atoms): 929 s on 16 vCPUs (Intel Xeon).", "r²SCAN+rVV10 points that relax a cluster, with the search for lower states (first steps chosen on PET-MAD-S v1.6.0, corrected to them), in the DFT code, 2 runs (77 atoms): 433 to 857 s each on 16 vCPUs (AMD EPYC, Intel Xeon).", "PBEsol points that relax a cluster, with the search for lower states, in the DFT code (77 atoms): 240 s on 16 vCPUs (Intel Xeon).", "rev-vdW-DF2 points that relax a cluster, with the search for lower states, in the DFT code (77 atoms): 392 s on 16 vCPUs (AMD EPYC).", "r²SCAN+rVV10 single points of a cluster lifted off its slab, with the search for lower states, in the DFT code, 2 runs (5 atoms): 1,343 to 1,919 s each on 8 vCPUs (AMD EPYC 9755).", "PBEsol points that relax a cluster, with the search for lower states (first steps chosen on PET-MAD-S v1.6.0, corrected to them), in the DFT code (77 atoms): 575 s on 16 vCPUs (Intel Xeon 6975P-C).", "rev-vdW-DF2 points that relax a cluster, with the search for lower states (first steps chosen on PET-MAD-S v1.6.0, corrected to them), in the DFT code (77 atoms): 1,805 s on 16 vCPUs (AMD EPYC 9755)."]}